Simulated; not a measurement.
{"material": "R-3m GaGeTe(0001) on P2₁/m HfS₃(001)", "family": "junctions of semiconductors and insulators", "design": {"substrate": "HfS3", "film": "GaGeTe", "fit": 1}, "method": "One abrupt interface between two stoichiometric slabs in vacuum, at 0 K, with the film strained to the substrate. Indices are on the axes of each space group's standard setting. Each crystal was relaxed beforehand in r²SCAN+rVV10 in VASP. The learned potential PET-MAD ranked its faces and endings, and with D3 chose the arrangement, and but for magnetic metals and some other magnets set the film's thinning and inner displacements and each slab's far face, which DFT holds as they are. r²SCAN+rVV10 in our DFT code (PAW, 480 eV, dipole correction) relaxed up to 6 Å on each side of the interface, and the same atoms of each slab alone, for up to three pairs of endings. The values are those of the pair with the highest work of separation less the cost of its two cuts, which is the potential's less what the bare slabs gain in DFT. Band edges are those of the unstrained bulk crystals in HSE06, plus any spin–orbit shift from r²SCAN in VASP, lined up by the atoms' potentials in each slab's middle, and followed to the interface along any field there.", "check_against_measurements": {"summary": "The valence offsets were compared with published measurements on 103 pairs, whatever face was measured, and the conduction offsets on 40, many of them derived from measured gaps. They were 0.91 and 0.93 eV off (root mean square). Half of the valence offsets were within 0.38 eV, but 19 missed by over 1 eV, and the worst by 3.9 eV. Sorted afterwards, those with a face that is said to be made neutral by a partly filled plane, or with a warning of a field, did no better than predicting no change, and those with a gap of over 6 eV were about 1.2 eV off. The work and the dipole are unchecked. About a fifth of the library was added after this comparison: most of its magnets, ordered alloys and semimetals, every crystal of over 24 atoms, and those with Pr, Nd or a noble gas.", "properties": {"valence offset": {"bar": "missed, with a mean error in a change of 0.92 eV, against a bar of 0.35 and 1.76 for predicting no change", "least_change_taken_as_resolved": "0.95 eV"}, "conduction offset": {"bar": "missed, with a mean error in a change of 0.70 eV, against a bar of 0.35 and 1.42 for predicting no change", "least_change_taken_as_resolved": "0.95 eV"}}}, "known_limit": "Our DFT code often warns that a k-mesh, which is shifted off Γ, lacks the crystal's symmetry. For 107 bulk crystals with that warning, the HSE06 gaps were within 0.1 eV of VASP's. Its effect on the slabs is untested.", "warnings": ["Spin–orbit coupling may close or invert GaGeTe's gap, which these edges don't allow for, so they may be out by a few tenths of an eV.", "Nothing tests how far the two crystals would react in time, or whether this interface could be grown. Other faces, endings or oxygen contents can give very different values."], "caution": "Some of these results are doubtful; see the notes after them.", "substrate": {"formula": "HfS3", "space_group": "P2_1/m", "lattice_lengths_A": [5.096, 3.591, 8.996], "face": "(001)", "cells_in_the_ending": 1, "outer_planes_before_relaxing": "S₂, Hf at 1.6 Å, S at 2.5 Å", "on_the_relaxed_bare_face": "each element's outermost atom lies at a depth of 0.0 Å for S and 1.6 Å for Hf", "hse06_gap_eV": 1.94, "r2scan_rvv10_gap_without_spin_orbit_coupling_eV": 1.41, "spin_orbit_coupling_included": true, "bare_ionisation_energy_eV": 6.54, "bare_electron_affinity_eV": 4.6}, "film": {"formula": "GaGeTe", "space_group": "R-3m", "lattice_lengths_A": [4.054, 4.054, 35.182], "face": "(0001)", "cells_in_the_ending": 1, "outer_planes_before_relaxing": "Te, Ga at 1.3 Å", "on_the_relaxed_bare_face": "each element's outermost atom lies at a depth of 0.0 Å for Te, 1.2 Å for Ga and 3.7 Å for Ge", "note": "The lattice lengths are the unstrained crystal's, and the bare levels the strained film's.", "hse06_gap_eV": 0.8, "r2scan_rvv10_gap_without_spin_orbit_coupling_eV": 0.51, "spin_orbit_coupling_included": true, "bare_ionisation_energy_eV": 4.67, "bare_electron_affinity_eV": 3.87}, "fit": "5 cells of GaGeTe(0001) on 4 of HfS₃(001), with [10-10] along [010], in 73.2 Å² and 156 atoms; the film is strained by +2.3% and +0.6% in the plane and −0.6% along its normal", "values": {"valence_offset_eV": 1.82, "conduction_offset_eV": 0.69, "work_of_separation_J_per_m2": 0.28, "shortest_distance_across_A": 3.77, "interface_dipole_eV": -0.05, "alignment": "staggered (type II), with the lower conduction edge in HfS₃ and the higher valence edge in GaGeTe"}, "standard_errors": {"valence_offset_eV": 0.2, "conduction_offset_eV": 0.2, "interface_dipole_eV": 0.2}, "definitions": {"valence_offset_eV": "The film's valence edge less the substrate's.", "conduction_offset_eV": "The film's conduction edge less the substrate's.", "work_of_separation_J_per_m2": "The energy to part the interface into two relaxed slabs, with the film still strained.", "shortest_distance_across_A": "The shortest distance between an atom of the substrate and one of the film.", "interface_dipole_eV": "How far joining raises the film's levels against the substrate's, from where a common vacuum level puts them.", "standard_errors": "Rough allowances for tied endings, a field in a slab, charge in r²SCAN's bands or a semimetal's gap on the k-mesh. They aren't statistical, and leave out the method's own error."}, "search": ["the learned potential PET-MAD, with D3's dispersion, relaxed 32 placings, and has a work of separation of 0.32 J/m² for this one", "HfS₃ ends, before relaxing and in one cell of its face, in S₂, Hf at 1.6 Å, S at 2.5 Å", "GaGeTe ends, before relaxing and in one cell of its face, in Te, Ga at 1.3 Å"], "other_endings": [], "bonding": "shortest distance across 3.77 Å (Te–S, the film's atom first); contacts within 1.17 times their covalent radii and 0.7 Å of both atoms' shortest: none", "structure": {"cell_A": [[-7.182, 0.0, 0.0], [-3.591, -10.191, 0.0], [0.0, 0.0, 60.48]], "symbols": "S S Hf S S Hf S S S S Hf S S Hf S S S S Hf S S Hf S S S S Hf S S Hf S S S S Hf S S Hf S S S S Hf S S Hf S S S S Hf S S Hf S S S S Hf S S Hf S S S S Hf S S Hf S S S S Hf S S Hf S S S S Hf S S Hf S S S S Hf S S Hf S S Te Ga Ge Ge Ga Te Te Ga Ge Ge Ga Te Te Ga Ge Ge Ga Te Te Ga Ge Ge Ga Te Te Ga Ge Ge Ga Te Te Ga Ge Ge Ga Te Te Ga Ge Ge Ga Te Te Ga Ge Ge Ga Te Te Ga Ge Ge Ga Te Te Ga Ge Ge Ga Te", "substrate_atoms": 96, "positions_from_the_learned_potential_A": [[-6.28, -0.16, 6.87], [-6.29, -3.18, 6.88], [-4.49, -4.22, 8.43], [-4.49, -1.67, 9.33], [-6.29, -4.22, 10.28], [-6.28, -1.67, 11.17], [-4.49, -2.72, 12.72], [-4.49, -0.64, 12.74], [-6.28, -4.07, 15.78], [-6.28, -2.0, 15.79], [-4.49, -3.04, 17.34], [-4.49, -0.49, 18.24], [-6.28, -3.04, 19.19], [-6.28, -0.49, 20.09], [-4.49, -1.54, 21.64], [-4.49, -4.56, 21.65], [-6.28, -2.89, 24.7], [-6.28, -0.82, 24.71], [-4.49, -1.86, 26.26], [-4.49, -4.41, 27.16], [-6.28, -1.86, 28.11], [-6.28, -4.41, 29.0], [-4.5, -0.36, 30.55], [-4.49, -3.37, 30.55], [-2.69, -0.16, 6.87], [-2.7, -3.18, 6.88], [-8.08, -4.22, 8.43], [-0.9, -1.67, 9.33], [-2.69, -4.22, 10.28], [-2.69, -1.67, 11.17], [-8.08, -2.72, 12.72], [-0.9, -0.64, 12.74], [-2.69, -4.07, 15.78], [-2.69, -2.0, 15.79], [-8.08, -3.04, 17.34], [-0.9, -0.49, 18.24], [-2.69, -3.04, 19.19], [-2.69, -0.49, 20.09], [-0.9, -1.54, 21.64], [-8.08, -4.56, 21.65], [-2.69, -2.89, 24.7], [-2.69, -0.82, 24.71], [-0.9, -1.86, 26.26], [-8.08, -4.41, 27.16], [-2.69, -1.87, 28.11], [-2.69, -4.41, 28.99], [-0.88, -0.35, 30.55], [-8.08, -3.37, 30.55], [-6.28, -5.25, 6.87], [-6.29, -8.27, 6.88], [-4.49, -9.31, 8.43], [-4.49, -6.77, 9.33], [-6.29, -9.32, 10.28], [-6.28, -6.77, 11.17], [-4.49, -7.81, 12.72], [-4.49, -5.74, 12.74], [-6.28, -9.17, 15.78], [-6.28, -7.09, 15.79], [-4.49, -8.14, 17.34], [-4.49, -5.59, 18.24], [-6.28, -8.14, 19.19], [-6.28, -5.59, 20.09], [-4.49, -6.63, 21.64], [-4.49, -9.66, 21.65], [-6.28, -7.99, 24.7], [-6.28, -5.92, 24.71], [-4.49, -6.96, 26.26], [-4.49, -9.51, 27.15], [-6.28, -6.96, 28.11], [-6.28, -9.51, 28.99], [-4.48, -5.45, 30.55], [-4.5, -8.47, 30.55], [-2.69, -5.25, 6.87], [-9.88, -8.27, 6.88], [-8.08, -9.31, 8.43], [-8.08, -6.77, 9.33], [-9.88, -9.32, 10.28], [-2.69, -6.77, 11.17], [-8.08, -7.81, 12.72], [-8.08, -5.74, 12.74], [-9.87, -9.17, 15.78], [-2.69, -7.09, 15.79], [-8.08, -8.14, 17.34], [-8.08, -5.59, 18.24], [-9.87, -8.14, 19.19], [-2.69, -5.59, 20.09], [-8.08, -6.63, 21.64], [-8.08, -9.66, 21.65], [-9.87, -7.99, 24.7], [-2.69, -5.92, 24.71], [-8.08, -6.96, 26.26], [-8.08, -9.51, 27.15], [-2.69, -6.96, 28.11], [-9.87, -9.5, 28.99], [-8.08, -5.45, 30.55], [-8.07, -8.47, 30.56], [-7.43, -4.36, 53.61], [-8.64, -6.4, 52.38], [-8.65, -6.4, 49.96], [-2.68, -4.36, 49.17], [-2.68, -4.36, 46.74], [-3.89, -6.4, 45.51], [-2.66, -4.36, 41.94], [-3.87, -2.32, 40.71], [-3.87, -6.4, 38.28], [-8.66, -6.4, 37.49], [-8.67, -6.4, 35.06], [-2.7, -4.36, 33.87], [-3.84, -6.4, 53.61], [-5.05, -8.44, 52.38], [-5.06, -8.44, 49.96], [-6.27, -6.4, 49.17], [-6.27, -6.4, 46.74], [-7.48, -8.43, 45.51], [-6.25, -6.4, 41.94], [-7.46, -4.36, 40.71], [-7.46, -8.44, 38.28], [-5.08, -8.44, 37.49], [-5.08, -8.44, 35.06], [-6.29, -6.41, 33.84], [-0.25, -0.29, 53.61], [-1.46, -2.32, 52.38], [-1.47, -2.32, 49.96], [-2.68, -0.28, 49.17], [-2.68, -0.28, 46.74], [-3.89, -2.32, 45.51], [-2.66, -0.28, 41.94], [-7.46, -8.44, 40.71], [-3.87, -2.32, 38.28], [-1.48, -2.32, 37.49], [-1.48, -2.32, 35.06], [-2.7, -0.28, 33.86], [-7.43, -8.44, 53.61], [-5.05, -0.29, 52.38], [-5.06, -0.29, 49.96], [-9.86, -8.44, 49.17], [-9.86, -8.44, 46.74], [-0.3, -0.28, 45.51], [-9.84, -8.44, 41.94], [-3.87, -6.4, 40.71], [-0.28, -0.28, 38.28], [-5.07, -0.28, 37.5], [-5.08, -0.29, 35.06], [-9.88, -8.44, 33.86], [-3.84, -2.32, 53.61], [-5.05, -4.36, 52.38], [-5.06, -4.36, 49.96], [-6.27, -2.32, 49.17], [-6.27, -2.32, 46.74], [-7.48, -4.36, 45.51], [-6.25, -2.32, 41.94], [-0.28, -0.28, 40.71], [-7.46, -4.36, 38.28], [-5.08, -4.36, 37.49], [-5.09, -4.36, 35.05], [-6.29, -2.32, 33.83]], "relaxed_positions_A": [[-6.28, -0.16, 6.87], [-6.29, -3.18, 6.88], [-4.49, -4.22, 8.43], [-4.49, -1.67, 9.33], [-6.29, -4.22, 10.28], [-6.28, -1.67, 11.17], [-4.49, -2.72, 12.72], [-4.49, -0.64, 12.74], [-6.28, -4.07, 15.78], [-6.28, -2.0, 15.79], [-4.49, -3.04, 17.34], [-4.49, -0.49, 18.24], [-6.28, -3.04, 19.19], [-6.28, -0.49, 20.09], [-4.49, -1.54, 21.64], [-4.49, -4.56, 21.65], [-6.28, -2.89, 24.7], [-6.28, -0.82, 24.71], [-4.49, -1.86, 26.26], [-4.49, -4.41, 27.16], [-6.28, -1.86, 28.11], [-6.28, -4.41, 29.02], [-4.5, -0.36, 30.56], [-4.48, -3.37, 30.57], [-2.69, -0.16, 6.87], [-2.7, -3.18, 6.88], [-8.08, -4.22, 8.43], [-0.9, -1.67, 9.33], [-2.69, -4.22, 10.28], [-2.69, -1.67, 11.17], [-8.08, -2.72, 12.72], [-0.9, -0.64, 12.74], [-2.69, -4.07, 15.78], [-2.69, -2.0, 15.79], [-8.08, -3.04, 17.34], [-0.9, -0.49, 18.24], [-2.69, -3.04, 19.19], [-2.69, -0.49, 20.09], [-0.9, -1.54, 21.64], [-8.08, -4.56, 21.65], [-2.69, -2.89, 24.7], [-2.69, -0.82, 24.71], [-0.9, -1.86, 26.26], [-8.08, -4.41, 27.16], [-2.69, -1.86, 28.11], [-2.69, -4.41, 29.01], [-0.88, -0.35, 30.57], [-8.09, -3.37, 30.57], [-6.28, -5.25, 6.87], [-6.29, -8.27, 6.88], [-4.49, -9.31, 8.43], [-4.49, -6.77, 9.33], [-6.29, -9.32, 10.28], [-6.28, -6.77, 11.17], [-4.49, -7.81, 12.72], [-4.49, -5.74, 12.74], [-6.28, -9.17, 15.78], [-6.28, -7.09, 15.79], [-4.49, -8.14, 17.34], [-4.49, -5.59, 18.24], [-6.28, -8.14, 19.19], [-6.28, -5.59, 20.09], [-4.49, -6.63, 21.64], [-4.49, -9.66, 21.65], [-6.28, -7.99, 24.7], [-6.28, -5.92, 24.71], [-4.49, -6.96, 26.26], [-4.49, -9.51, 27.16], [-6.28, -6.96, 28.11], [-6.28, -9.51, 29.01], [-4.48, -5.45, 30.57], [-4.5, -8.47, 30.56], [-2.69, -5.25, 6.87], [-9.88, -8.27, 6.88], [-8.08, -9.31, 8.43], [-8.08, -6.77, 9.33], [-9.88, -9.32, 10.28], [-2.69, -6.77, 11.17], [-8.08, -7.81, 12.72], [-8.08, -5.74, 12.74], [-9.87, -9.17, 15.78], [-2.69, -7.09, 15.79], [-8.08, -8.14, 17.34], [-8.08, -5.59, 18.24], [-9.87, -8.14, 19.19], [-2.69, -5.59, 20.09], [-8.08, -6.63, 21.64], [-8.08, -9.66, 21.65], [-9.87, -7.99, 24.7], [-2.69, -5.92, 24.71], [-8.08, -6.96, 26.26], [-8.08, -9.51, 27.16], [-2.69, -6.96, 28.11], [-9.87, -9.5, 29.01], [-8.09, -5.45, 30.56], [-8.07, -8.47, 30.57], [-7.43, -4.36, 53.62], [-8.63, -6.4, 52.4], [-8.65, -6.4, 49.97], [-2.68, -4.36, 49.18], [-2.68, -4.36, 46.75], [-3.88, -6.39, 45.52], [-2.66, -4.36, 41.96], [-3.86, -2.32, 40.72], [-3.86, -6.4, 38.3], [-8.66, -6.4, 37.52], [-8.67, -6.4, 35.1], [-2.7, -4.36, 33.88], [-3.84, -6.4, 53.62], [-5.04, -8.44, 52.4], [-5.06, -8.44, 49.97], [-6.27, -6.4, 49.18], [-6.27, -6.39, 46.75], [-7.47, -8.43, 45.52], [-6.25, -6.4, 41.96], [-7.45, -4.36, 40.72], [-7.45, -8.44, 38.3], [-5.07, -8.44, 37.53], [-5.08, -8.44, 35.1], [-6.29, -6.41, 33.86], [-0.24, -0.28, 53.62], [-1.45, -2.32, 52.4], [-1.47, -2.32, 49.97], [-2.68, -0.28, 49.18], [-2.68, -0.28, 46.75], [-3.88, -2.32, 45.52], [-2.66, -0.28, 41.96], [-7.45, -8.44, 40.72], [-3.86, -2.32, 38.3], [-1.48, -2.32, 37.52], [-1.48, -2.32, 35.09], [-2.7, -0.28, 33.88], [-7.43, -8.44, 53.62], [-5.04, -0.28, 52.4], [-5.06, -0.28, 49.97], [-9.86, -8.44, 49.18], [-9.86, -8.43, 46.75], [-0.29, -0.28, 45.52], [-9.84, -8.44, 41.96], [-3.86, -6.4, 40.72], [-0.27, -0.28, 38.3], [-5.07, -0.29, 37.53], [-5.08, -0.29, 35.1], [-9.88, -8.44, 33.88], [-3.84, -2.32, 53.62], [-5.04, -4.36, 52.4], [-5.06, -4.36, 49.97], [-6.27, -2.32, 49.18], [-6.27, -2.32, 46.75], [-7.47, -4.36, 45.52], [-6.25, -2.32, 41.96], [-0.27, -0.28, 40.72], [-7.45, -4.36, 38.3], [-5.07, -4.36, 37.52], [-5.09, -4.36, 35.09], [-6.29, -2.32, 33.86]], "largest_force_eV_per_A": 0.016}, "notes_on_the_results": {"warnings": ["In r²SCAN's narrower gaps the two crystals' bands overlap, so charge that passes between them may make the offsets too small."]}, "run_times": ["structure search with the learned potential PET-MAD and D3 (156 atoms): 220 s on 16 vCPUs (AMD EPYC).", "r²SCAN+rVV10 potentials and edges of a bulk crystal in our DFT code, 2 runs (6 to 8 atoms): 5 to 7 s each on 16 vCPUs (AMD EPYC, Intel Xeon).", "HSE06 band edges of a bulk crystal in our DFT code, 2 runs (6 to 8 atoms): 13 to 15 s each on 16 vCPUs (AMD EPYC, Intel Xeon).", "r²SCAN+rVV10 relaxation of a slab in our DFT code, 3 runs (60 to 156 atoms): 119 to 514 s each on 16 vCPUs (Intel Xeon).", "r²SCAN+rVV10 single point of a slab in our DFT code, 3 runs (60 to 156 atoms): 36 to 239 s each on 16 vCPUs (Intel Xeon)."]}